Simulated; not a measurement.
{"material": "F-43m ZnS(110) on Cmcm BaPdS₂(110)", "family": "junctions of semiconductors and insulators", "design": {"substrate": "BaPdS2", "film": "ZnS", "fit": 1}, "method": "One abrupt interface between two stoichiometric slabs in vacuum, at 0 K, with the film strained to the substrate. Indices are on the axes of each space group's standard setting. Each crystal was relaxed beforehand in r²SCAN+rVV10 in VASP. The learned potential PET-MAD ranked its faces and endings, and with D3 chose the arrangement, and but for magnetic metals and some other magnets set the film's thinning and inner displacements and each slab's far face, which DFT holds as they are. r²SCAN+rVV10 in our DFT code (PAW, 480 eV, dipole correction) relaxed up to 6 Å on each side of the interface, and the same atoms of each slab alone, for up to three pairs of endings. The values are those of the pair with the highest work of separation less the cost of its two cuts, which is the potential's less what the bare slabs gain in DFT. Band edges are those of the unstrained bulk crystals in HSE06, plus any spin–orbit shift from r²SCAN in VASP, lined up by the atoms' potentials in each slab's middle, and followed to the interface along any field there.", "check_against_measurements": {"summary": "The valence offsets were compared with published measurements on 103 pairs, whatever face was measured, and the conduction offsets on 40, many of them derived from measured gaps. They were 0.91 and 0.93 eV off (root mean square). Half of the valence offsets were within 0.38 eV, but 19 missed by over 1 eV, and the worst by 3.9 eV. Sorted afterwards, those with a face that is said to be made neutral by a partly filled plane, or with a warning of a field, did no better than predicting no change, and those with a gap of over 6 eV were about 1.2 eV off. The work and the dipole are unchecked. About a fifth of the library was added after this comparison: most of its magnets, ordered alloys and semimetals, every crystal of over 24 atoms, and those with Pr, Nd or a noble gas.", "properties": {"valence offset": {"bar": "missed, with a mean error in a change of 0.92 eV, against a bar of 0.35 and 1.76 for predicting no change", "least_change_taken_as_resolved": "0.95 eV"}, "conduction offset": {"bar": "missed, with a mean error in a change of 0.70 eV, against a bar of 0.35 and 1.42 for predicting no change", "least_change_taken_as_resolved": "0.95 eV"}}}, "known_limit": "Our DFT code often warns that a k-mesh, which is shifted off Γ, lacks the crystal's symmetry. For 107 bulk crystals with that warning, the HSE06 gaps were within 0.1 eV of VASP's. Its effect on the slabs is untested.", "warnings": ["Nothing tests how far the two crystals would react in time, or whether this interface could be grown. Other faces, endings or oxygen contents can give very different values."], "substrate": {"formula": "BaPdS2", "space_group": "Cmcm", "lattice_lengths_A": [6.777, 10.667, 5.605], "face": "(110)", "cells_in_the_ending": 1, "outer_planes_before_relaxing": "BaS, S at 1.2 Å, Pd₂ at 2.0 Å, S at 2.8 Å", "on_the_relaxed_bare_face": "each element's outermost atom lies at a depth of 0.0 Å for S, 0.2 Å for Ba and 1.9 Å for Pd", "hse06_gap_eV": 1.2, "r2scan_rvv10_gap_without_spin_orbit_coupling_eV": 0.33, "spin_orbit_coupling_included": true, "bare_ionisation_energy_eV": 4.14, "bare_electron_affinity_eV": 2.94}, "film": {"formula": "ZnS", "space_group": "F-43m", "lattice_lengths_A": [5.37, 5.37, 5.37], "face": "(110)", "cells_in_the_ending": 1, "outer_planes_before_relaxing": "ZnS, ZnS at 1.9 Å", "on_the_relaxed_bare_face": "each element's outermost atom lies at a depth of 0.0 Å for S and 0.6 Å for Zn", "note": "The lattice lengths are the unstrained crystal's, and the bare levels the strained film's.", "hse06_gap_eV": 3.4, "r2scan_rvv10_gap_without_spin_orbit_coupling_eV": 2.7, "spin_orbit_coupling_included": true, "bare_ionisation_energy_eV": 6.78, "bare_electron_affinity_eV": 3.38}, "fit": "5 cells of ZnS(110) on 3 of BaPdS₂(110), with [001] along [001], in 106.2 Å² and 196 atoms; the film is strained by +4.4% and −0.2% in the plane and −1.8% along its normal", "values": {"valence_offset_eV": -0.99, "conduction_offset_eV": 1.21, "work_of_separation_J_per_m2": 0.51, "shortest_distance_across_A": 2.36, "interface_dipole_eV": 1.65, "alignment": "straddling (type I), with the lower conduction edge in BaPdS₂ and the higher valence edge in BaPdS₂"}, "standard_errors": {}, "definitions": {"valence_offset_eV": "The film's valence edge less the substrate's.", "conduction_offset_eV": "The film's conduction edge less the substrate's.", "work_of_separation_J_per_m2": "The energy to part the interface into two relaxed slabs, with the film still strained.", "shortest_distance_across_A": "The shortest distance between an atom of the substrate and one of the film.", "interface_dipole_eV": "How far joining raises the film's levels against the substrate's, from where a common vacuum level puts them."}, "search": ["the learned potential PET-MAD, with D3's dispersion, relaxed 32 placings, and has a work of separation of 0.54 J/m² for this one", "BaPdS₂ ends, before relaxing and in one cell of its face, in BaS, S at 1.2 Å, Pd₂ at 2.0 Å, S at 2.8 Å", "ZnS ends, before relaxing and in one cell of its face, in ZnS, ZnS at 1.9 Å"], "other_endings": [], "bonding": "shortest distance across 2.36 Å (Zn–S, the film's atom first); contacts within 1.17 times their covalent radii and 0.7 Å of both atoms' shortest: Zn–S 2.8 per nm² at 2.36–2.52 Å, S–Ba 3.8 per nm² at 3.28–3.58 Å, Zn–Ba 1.9 per nm² at 3.52–3.61 Å", "structure": {"cell_A": [[5.605, 0.0, 0.0], [0.0, 18.956, 0.0], [0.0, 0.0, 53.76]], "symbols": "Ba S S Pd Pd S S Ba Ba S S Pd Pd S S Ba Ba S S Pd Pd S S Ba Ba S S Pd Pd S S Ba Ba S S Pd Pd S S Ba Ba S S Pd Pd S S Ba Ba S S Pd Pd S S Ba Ba S S Pd Pd S S Ba Ba S S Pd Pd S S Ba Ba S S Pd Pd S S Ba Ba S S Pd Pd S S Ba Ba S S Pd Pd S S Ba Zn S Zn S Zn S Zn S Zn S Zn S Zn S Zn S Zn S Zn S Zn S Zn S Zn S Zn S Zn S Zn S Zn S Zn S Zn S Zn S Zn S Zn S Zn S Zn S Zn S Zn S Zn S Zn S Zn S Zn S Zn S Zn S Zn S Zn S Zn S Zn S Zn S Zn S Zn S Zn S Zn S Zn S Zn S Zn S Zn S Zn S Zn S Zn S Zn S Zn S", "substrate_atoms": 96, "positions_from_the_learned_potential_A": [[4.21, 1.13, 7.18], [4.2, 4.35, 6.97], [1.4, 6.27, 8.0], [2.8, 4.51, 8.85], [0.01, 4.5, 8.85], [4.21, 2.8, 9.72], [1.4, 4.59, 10.8], [1.4, 1.38, 10.9], [4.2, 4.12, 12.61], [4.2, 0.94, 12.7], [1.4, 2.68, 13.8], [2.8, 0.95, 14.61], [0.0, 0.95, 14.61], [4.2, 5.54, 15.41], [1.4, 0.96, 16.52], [1.4, 4.1, 16.61], [4.2, 0.49, 18.33], [4.2, 3.63, 18.42], [1.4, 5.36, 19.52], [2.8, 3.63, 20.33], [0.0, 3.63, 20.33], [4.2, 1.9, 21.13], [1.4, 3.64, 22.24], [1.4, 0.46, 22.33], [4.21, 3.18, 23.99], [4.24, 6.34, 24.12], [1.42, 1.8, 25.27], [2.87, 0.05, 26.03], [0.08, 18.92, 26.06], [4.14, 4.57, 26.71], [1.59, 0.06, 27.98], [0.99, 3.26, 27.98], [4.21, 7.45, 7.18], [4.2, 10.67, 6.97], [1.4, 12.59, 8.0], [2.8, 10.83, 8.85], [0.01, 10.82, 8.85], [4.21, 9.11, 9.72], [1.4, 10.91, 10.8], [1.4, 7.7, 10.9], [4.2, 10.44, 12.61], [4.2, 7.26, 12.7], [1.4, 9.0, 13.8], [2.8, 7.27, 14.61], [0.0, 7.27, 14.61], [4.2, 11.86, 15.41], [1.4, 7.27, 16.52], [1.4, 10.42, 16.61], [4.2, 6.81, 18.33], [4.2, 9.95, 18.42], [1.4, 11.68, 19.52], [2.8, 9.95, 20.33], [0.0, 9.95, 20.33], [4.2, 8.22, 21.13], [1.4, 9.96, 22.24], [1.4, 6.78, 22.33], [4.18, 9.51, 24.03], [4.29, 12.66, 24.16], [1.36, 8.11, 25.27], [2.8, 6.36, 26.03], [0.0, 6.3, 26.04], [4.2, 10.92, 26.79], [1.49, 6.38, 28.0], [1.08, 9.62, 27.96], [4.21, 13.77, 7.18], [4.2, 16.99, 6.97], [1.4, 18.91, 8.0], [2.8, 17.15, 8.85], [0.01, 17.14, 8.85], [4.21, 15.43, 9.72], [1.4, 17.22, 10.8], [1.4, 14.02, 10.9], [4.2, 16.76, 12.61], [4.2, 13.58, 12.7], [1.4, 15.32, 13.8], [2.8, 13.59, 14.61], [0.0, 13.59, 14.61], [4.2, 18.18, 15.41], [1.4, 13.59, 16.52], [1.4, 16.73, 16.61], [4.2, 13.12, 18.33], [4.2, 16.27, 18.42], [1.4, 18.0, 19.52], [2.8, 16.27, 20.33], [0.0, 16.27, 20.33], [4.2, 14.54, 21.13], [1.4, 16.28, 22.24], [1.4, 13.1, 22.33], [4.2, 15.84, 24.02], [4.3, 0.01, 24.12], [1.43, 14.43, 25.24], [2.86, 12.71, 26.07], [0.05, 12.7, 26.11], [4.19, 17.27, 26.82], [1.56, 12.75, 28.03], [1.07, 15.9, 27.88], [0.43, 0.67, 46.23], [1.51, 2.56, 46.79], [2.86, 17.72, 44.91], [4.24, 0.66, 44.82], [0.06, 0.66, 42.94], [1.46, 17.72, 42.99], [2.86, 2.55, 41.11], [4.24, 0.65, 41.11], [0.05, 0.65, 39.25], [1.44, 2.55, 39.25], [2.86, 17.71, 37.38], [4.24, 0.65, 37.38], [0.05, 0.65, 35.52], [1.44, 17.71, 35.52], [2.81, 17.69, 33.6], [4.24, 0.63, 33.64], [0.08, 0.58, 31.77], [1.46, 17.68, 31.65], [3.01, 17.94, 29.79], [4.42, 0.78, 29.86], [0.43, 4.46, 46.23], [1.51, 6.35, 46.79], [2.86, 2.56, 44.91], [4.24, 4.45, 44.82], [0.06, 4.45, 42.94], [1.46, 2.55, 42.99], [2.86, 6.34, 41.11], [4.24, 4.44, 41.11], [0.05, 4.44, 39.25], [1.44, 6.34, 39.25], [2.86, 2.55, 37.38], [4.24, 4.44, 37.38], [0.05, 4.44, 35.52], [1.44, 2.55, 35.52], [2.88, 2.53, 33.71], [4.24, 4.45, 33.7], [0.07, 4.53, 31.86], [1.41, 2.56, 31.84], [3.32, 2.54, 30.64], [4.3, 4.46, 30.02], [0.43, 8.25, 46.23], [1.51, 10.14, 46.79], [2.86, 6.35, 44.91], [4.24, 8.24, 44.82], [0.06, 8.24, 42.94], [1.46, 6.34, 42.99], [2.86, 10.13, 41.11], [4.24, 8.23, 41.11], [0.05, 8.23, 39.25], [1.44, 10.13, 39.25], [2.86, 6.34, 37.38], [4.24, 8.23, 37.38], [0.05, 8.23, 35.52], [1.44, 6.34, 35.52], [2.86, 6.36, 33.67], [4.26, 8.24, 33.64], [0.04, 8.17, 31.74], [1.49, 6.36, 31.77], [2.93, 6.33, 29.88], [4.27, 8.26, 29.84], [0.43, 12.04, 46.23], [1.51, 13.93, 46.79], [2.86, 10.14, 44.91], [4.24, 12.04, 44.82], [0.06, 12.03, 42.94], [1.46, 10.14, 42.99], [2.86, 13.92, 41.11], [4.24, 12.02, 41.11], [0.05, 12.02, 39.25], [1.44, 13.92, 39.25], [2.86, 10.13, 37.38], [4.24, 12.02, 37.38], [0.05, 12.02, 35.52], [1.44, 10.13, 35.52], [2.86, 10.12, 33.7], [4.22, 12.04, 33.7], [0.08, 12.11, 31.88], [1.41, 10.12, 31.81], [3.34, 10.16, 30.61], [4.42, 11.98, 30.0], [0.43, 15.83, 46.23], [1.51, 17.73, 46.79], [2.86, 13.93, 44.91], [4.24, 15.83, 44.82], [0.06, 15.82, 42.94], [1.46, 13.93, 42.99], [2.86, 17.71, 41.11], [4.24, 15.82, 41.11], [0.05, 15.82, 39.25], [1.44, 17.71, 39.25], [2.86, 13.92, 37.38], [4.24, 15.82, 37.38], [0.05, 15.82, 35.52], [1.44, 13.92, 35.52], [2.84, 13.96, 33.64], [4.25, 15.83, 33.64], [5.54, 15.82, 31.68], [1.44, 13.97, 31.75], [2.92, 13.68, 29.95], [4.05, 15.77, 29.83]], "relaxed_positions_A": [[4.21, 1.13, 7.18], [4.2, 4.35, 6.97], [1.4, 6.27, 8.0], [2.8, 4.51, 8.85], [0.01, 4.5, 8.85], [4.21, 2.8, 9.72], [1.4, 4.59, 10.8], [1.4, 1.38, 10.9], [4.2, 4.12, 12.61], [4.2, 0.94, 12.7], [1.4, 2.68, 13.8], [2.8, 0.95, 14.61], [0.0, 0.95, 14.61], [4.2, 5.54, 15.41], [1.4, 0.96, 16.52], [1.4, 4.1, 16.61], [4.2, 0.49, 18.33], [4.2, 3.63, 18.42], [1.4, 5.36, 19.52], [2.8, 3.63, 20.33], [0.0, 3.63, 20.33], [4.2, 1.9, 21.13], [1.4, 3.64, 22.24], [1.4, 0.46, 22.33], [4.19, 3.18, 24.0], [4.23, 6.35, 24.15], [1.41, 1.78, 25.27], [2.87, 0.04, 26.04], [0.08, 18.91, 26.06], [4.13, 4.57, 26.72], [1.59, 0.04, 27.98], [1.0, 3.24, 27.98], [4.21, 7.45, 7.18], [4.2, 10.67, 6.97], [1.4, 12.59, 8.0], [2.8, 10.83, 8.85], [0.01, 10.82, 8.85], [4.21, 9.11, 9.72], [1.4, 10.91, 10.8], [1.4, 7.7, 10.9], [4.2, 10.44, 12.61], [4.2, 7.26, 12.7], [1.4, 9.0, 13.8], [2.8, 7.27, 14.61], [0.0, 7.27, 14.61], [4.2, 11.86, 15.41], [1.4, 7.27, 16.52], [1.4, 10.42, 16.61], [4.2, 6.81, 18.33], [4.2, 9.95, 18.42], [1.4, 11.68, 19.52], [2.8, 9.95, 20.33], [0.0, 9.95, 20.33], [4.2, 8.22, 21.13], [1.4, 9.96, 22.24], [1.4, 6.78, 22.33], [4.18, 9.52, 24.03], [4.3, 12.67, 24.19], [1.35, 8.09, 25.27], [2.78, 6.35, 26.04], [-0.01, 6.3, 26.04], [4.18, 10.91, 26.8], [1.48, 6.37, 28.01], [1.08, 9.61, 27.96], [4.21, 13.77, 7.18], [4.2, 16.99, 6.97], [1.4, 18.91, 8.0], [2.8, 17.15, 8.85], [0.01, 17.14, 8.85], [4.21, 15.43, 9.72], [1.4, 17.22, 10.8], [1.4, 14.02, 10.9], [4.2, 16.76, 12.61], [4.2, 13.58, 12.7], [1.4, 15.32, 13.8], [2.8, 13.59, 14.61], [0.0, 13.59, 14.61], [4.2, 18.18, 15.41], [1.4, 13.59, 16.52], [1.4, 16.73, 16.61], [4.2, 13.12, 18.33], [4.2, 16.27, 18.42], [1.4, 18.0, 19.52], [2.8, 16.27, 20.33], [0.0, 16.27, 20.33], [4.2, 14.54, 21.13], [1.4, 16.28, 22.24], [1.4, 13.1, 22.33], [4.19, 15.84, 24.03], [4.31, 0.02, 24.14], [1.42, 14.4, 25.25], [2.86, 12.7, 26.08], [0.05, 12.68, 26.11], [4.19, 17.27, 26.83], [1.57, 12.74, 28.04], [1.07, 15.88, 27.88], [0.44, 0.67, 46.24], [1.51, 2.57, 46.79], [2.86, 17.73, 44.92], [4.24, 0.67, 44.83], [0.06, 0.66, 42.95], [1.46, 17.73, 42.99], [2.86, 2.55, 41.11], [4.24, 0.66, 41.11], [0.05, 0.66, 39.25], [1.44, 2.55, 39.25], [2.86, 17.72, 37.39], [4.24, 0.66, 37.39], [0.05, 0.66, 35.52], [1.44, 17.72, 35.52], [2.81, 17.69, 33.59], [4.25, 0.63, 33.64], [0.09, 0.57, 31.77], [1.46, 17.67, 31.65], [3.02, 17.94, 29.76], [4.44, 0.78, 29.86], [0.44, 4.47, 46.24], [1.51, 6.36, 46.79], [2.86, 2.57, 44.92], [4.24, 4.46, 44.83], [0.06, 4.46, 42.95], [1.46, 2.56, 42.99], [2.86, 6.34, 41.11], [4.24, 4.45, 41.11], [0.05, 4.45, 39.25], [1.44, 6.34, 39.25], [2.86, 2.55, 37.39], [4.24, 4.45, 37.39], [0.05, 4.45, 35.52], [1.44, 2.55, 35.52], [2.88, 2.53, 33.71], [4.24, 4.45, 33.7], [0.07, 4.53, 31.86], [1.42, 2.56, 31.84], [3.33, 2.53, 30.64], [4.31, 4.45, 30.02], [0.44, 8.26, 46.24], [1.51, 10.15, 46.79], [2.86, 6.36, 44.92], [4.24, 8.25, 44.83], [0.06, 8.25, 42.95], [1.46, 6.35, 42.99], [2.86, 10.14, 41.11], [4.24, 8.24, 41.11], [0.05, 8.24, 39.25], [1.44, 10.14, 39.25], [2.86, 6.34, 37.39], [4.24, 8.24, 37.39], [0.05, 8.24, 35.52], [1.44, 6.34, 35.52], [2.86, 6.36, 33.66], [4.26, 8.24, 33.65], [0.05, 8.17, 31.74], [1.5, 6.36, 31.77], [2.94, 6.32, 29.86], [4.29, 8.24, 29.84], [0.44, 12.05, 46.24], [1.51, 13.94, 46.79], [2.86, 10.15, 44.92], [4.24, 12.04, 44.83], [0.06, 12.04, 42.95], [1.46, 10.14, 42.99], [2.86, 13.93, 41.11], [4.24, 12.03, 41.11], [0.05, 12.03, 39.25], [1.44, 13.93, 39.25], [2.86, 10.14, 37.39], [4.24, 12.03, 37.39], [0.05, 12.03, 35.52], [1.44, 10.14, 35.52], [2.87, 10.13, 33.7], [4.22, 12.04, 33.7], [0.09, 12.11, 31.88], [1.43, 10.12, 31.81], [3.35, 10.15, 30.59], [4.44, 11.98, 30.0], [0.44, 15.84, 46.24], [1.51, 17.73, 46.79], [2.86, 13.94, 44.92], [4.24, 15.83, 44.83], [0.06, 15.83, 42.95], [1.46, 13.93, 42.99], [2.86, 17.72, 41.11], [4.24, 15.82, 41.11], [0.05, 15.82, 39.25], [1.44, 17.72, 39.25], [2.86, 13.93, 37.39], [4.24, 15.82, 37.39], [0.05, 15.82, 35.52], [1.44, 13.93, 35.52], [2.85, 13.96, 33.63], [4.25, 15.84, 33.65], [5.53, 15.82, 31.68], [1.44, 13.97, 31.76], [2.92, 13.67, 29.95], [4.06, 15.76, 29.85]], "largest_force_eV_per_A": 0.026}, "run_times": ["structure search with the learned potential PET-MAD and D3 (196 atoms): 345 s on 16 vCPUs (AMD EPYC).", "r²SCAN+rVV10 potentials and edges of a bulk crystal in our DFT code, 2 runs (2 to 8 atoms): 4 to 9 s each on 16 vCPUs (AMD EPYC, Intel Xeon).", "HSE06 band edges of a bulk crystal in our DFT code, 2 runs (2 to 8 atoms): 9 to 12 s each on 16 vCPUs (AMD EPYC, Intel Xeon).", "r²SCAN+rVV10 relaxation of a slab in our DFT code, 3 runs (96 to 196 atoms): 147 to 1,400 s each on 16 vCPUs (AMD EPYC, Intel Xeon).", "r²SCAN+rVV10 single point of a slab in our DFT code, 3 runs (96 to 196 atoms): 90 to 571 s each on 16 vCPUs (Intel Xeon)."]}